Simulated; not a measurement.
{"formula": "Au4In3Ge", "space_group": "Pmm2", "property": "plasma frequency and Fermi velocity", "method": {"name": "r²SCAN", "program": "The DFT code and BoltzTraP2 26.3.1", "known_error": "In our tests on 28 metals, its plasma frequencies missed the measured ones by 13% in the median and were mostly too high, most of all in the magnets Fe and FeSn, at 1.7 and 2.6 times the measured."}, "notes": ["BoltzTraP2 interpolated the bands from 4085 irreducible k-points. The sums over the Fermi surface are at 300 K, without spin–orbit coupling. The plasma frequency is Drude's, unscreened. All electrons are taken to have one mean free path λ, which isn't calculated. Correlations that make electrons heavier are left out."], "structure": {"cell": {"a": 3.675, "b": 4.216, "c": 10.58}, "sites": [["Au", "1a", 0, 0, 0], ["Au", "1b", 0, 0.5, 0.1846], ["Au", "1c", 0.5, 0, 0.5088], ["Au", "1d", 0.5, 0.5, 0.6975], ["In", "1a", 0, 0, 0.7423], ["In", "1b", 0, 0.5, 0.4496], ["In", "1c", 0.5, 0, 0.2419], ["Ge", "1d", 0.5, 0.5, 0.9504]], "relaxed_in": "r²SCAN", "starting_structure": "a guess, made by putting other elements into another crystal's structure, and relaxing or resizing it with learned potentials"}, "values": {"plasma_frequency_eV": 6.1, "rms_fermi_velocity_1e5_m_per_s": 9.86, "resistivity_times_mean_free_path_1e-16_ohm_m2": 13.6, "lowest_plasma_frequency_eV": 4.98, "highest_plasma_frequency_eV": 6.7, "resistivity_times_mean_free_path_along_best_axis_1e-16_ohm_m2": 11.5, "resistivity_times_mean_free_path_along_worst_axis_1e-16_ohm_m2": 20.1}, "ground_state": {"method": "r²SCAN", "program": "dft", "energy_above_hull_meV_per_atom": 57, "magnetic_order": "none"}, "notes_on_the_results": {"notes": ["The plasma frequency is 6.70 eV along b, 6.48 along a and 4.98 along c, with a root mean square of 6.10. On their own k-mesh, these sums have 0.30 states per eV and atom at the Fermi level.", "The resistivity times λ is 11.5 × 10⁻¹⁶ Ω m² along b, 11.9 along a and 20.1 along c, with a harmonic mean of 13.6."]}, "run_times": {"this_property": ["r²SCAN single point with band energies (8 atoms, 270 k-points, bands at 90 k-points): 31 s on 4 vCPUs (AMD EPYC).", "r²SCAN single point with band energies, 12 runs (8 atoms, 270 k-points): from 15 s (bands at 231 k-points) to 37 s (bands at 743 k-points) on 16 vCPUs (AMD EPYC), summing to 5.5 min.", "BoltzTraP2, band interpolation and Boltzmann transport, 4 runs (8 atoms, 8 bands): from 14 s (572 irreducible k-points) to 22 s (1,485 irreducible k-points) on 4 vCPUs (AMD EPYC), summing to 69 s.", "BoltzTraP2, band interpolation and Boltzmann transport (8 atoms, 8 bands, 4,085 irreducible k-points): 66 s on 32 vCPUs (AMD EPYC).", "Together these used 2.2 vCPU-hours."]}}